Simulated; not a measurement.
{"series": "OH replaced by Br, on β-Si₃N₄(0001) with 6.0 OH and 6.0 NH per nm²", "what_changes": "the coverage", "about": "These values are gathered from the members' own records, and the series may have further members that aren't given here. A pair of members is compared in the methods that have both. The methods disagree on it if two put it in opposite orders, each by more than any stated margin, and it's otherwise too close to tell if one is within that margin. Signs are counted likewise. A percentage is null where the mean size is within the margin. Agreement between methods doesn't show that they're right.", "quantities": [{"quantity": "the mean energy of OH(surface) + HBr(g) → Br(surface) + H₂O(g), in eV", "methods_and_checks": ["r²SCAN+rVV10, on the lowest structures that a search on learned potentials and DFT's relaxations found. A mean or a change counts from the starting surface. RPBE, rev-vdW-DF2 and HSE06 are single points on the r²SCAN+rVV10 structures and lattice, and of those only rev-vdW-DF2 has dispersion. The cell keeps the untreated lattice, so a modified layer can be strained. Energies have no zero-point, thermal or spin–orbit terms, and none is a barrier. These values haven't been checked against measurements. "], "members": [{"member": "0.7 per nm², or 1/3 for each (1×1) cell of the unreconstructed face", "note": "The added atoms lie on the surface, and break none of its back bonds. Its own record lists a doubt.", "r²SCAN+rVV10": 0.39, "RPBE": 0.39, "rev-vdW-DF2": 0.36, "HSE06": 0.41}, {"member": "2.0 per nm², or 1 for each (1×1) cell of the unreconstructed face", "note": "The added atoms lie on the surface, and break none of its back bonds. Its own record lists a doubt.", "r²SCAN+rVV10": 0.33, "RPBE": 0.34, "rev-vdW-DF2": 0.3, "HSE06": 0.36}, {"member": "4.0 per nm², or 2 for each (1×1) cell of the unreconstructed face", "note": "The added atoms lie on the surface, and break none of its back bonds. Its own record lists a doubt.", "r²SCAN+rVV10": 0.33, "RPBE": 0.35, "rev-vdW-DF2": 0.3, "HSE06": 0.36}, {"member": "6.0 per nm², or 3 for each (1×1) cell of the unreconstructed face", "note": "The added atoms lie on the surface, and break none of its back bonds. Its own record lists a doubt.", "r²SCAN+rVV10": 0.33, "RPBE": 0.37, "rev-vdW-DF2": 0.3, "HSE06": 0.37}], "agreement": {"margin": 0.03, "all methods": {"on_each_member's_sign": {"agree": 4, "disagree": 0}, "on_each_pair's_order": {"agree": 2, "disagree": 0, "too_close_to_tell": 4}}, "RPBE against r²SCAN+rVV10": {"on_each_member's_sign": {"agree": 4, "disagree": 0}, "on_each_pair's_order": {"agree": 2, "disagree": 0, "too_close_to_tell": 4}, "mean_difference": 0.0175, "mean_absolute_difference_as_percent_of_the_mean_size": 5.1, "mean_absolute_difference_in_changes_between_members_as_percent_of_their_mean_size": null}, "rev-vdW-DF2 against r²SCAN+rVV10": {"on_each_member's_sign": {"agree": 4, "disagree": 0}, "on_each_pair's_order": {"agree": 3, "disagree": 0, "too_close_to_tell": 3}, "mean_difference": -0.03, "mean_absolute_difference_as_percent_of_the_mean_size": 8.7, "mean_absolute_difference_in_changes_between_members_as_percent_of_their_mean_size": null}, "HSE06 against r²SCAN+rVV10": {"on_each_member's_sign": {"agree": 4, "disagree": 0}, "on_each_pair's_order": {"agree": 3, "disagree": 0, "too_close_to_tell": 3}, "mean_difference": 0.03, "mean_absolute_difference_as_percent_of_the_mean_size": 8.7, "mean_absolute_difference_in_changes_between_members_as_percent_of_their_mean_size": null}}}, {"quantity": "the rise of the vacuum level over the slab's inside, in eV", "methods_and_checks": ["r²SCAN+rVV10, on the lowest structures that a search on learned potentials and DFT's relaxations found. A mean or a change counts from the starting surface. RPBE, rev-vdW-DF2 and HSE06 are single points on the r²SCAN+rVV10 structures and lattice, and of those only rev-vdW-DF2 has dispersion. The cell keeps the untreated lattice, so a modified layer can be strained. Energies have no zero-point, thermal or spin–orbit terms, and none is a barrier. These values haven't been checked against measurements. "], "members": [{"member": "0.7 per nm², or 1/3 for each (1×1) cell of the unreconstructed face", "note": "Its own record lists a doubt.", "r²SCAN+rVV10": -0.05, "RPBE": -0.05, "rev-vdW-DF2": -0.06, "HSE06": -0.05}, {"member": "2.0 per nm², or 1 for each (1×1) cell of the unreconstructed face", "note": "Its own record lists a doubt.", "r²SCAN+rVV10": -0.11, "RPBE": -0.1, "rev-vdW-DF2": -0.14, "HSE06": -0.12}, {"member": "4.0 per nm², or 2 for each (1×1) cell of the unreconstructed face", "note": "Its own record lists a doubt.", "r²SCAN+rVV10": -0.17, "RPBE": -0.16, "rev-vdW-DF2": -0.22, "HSE06": -0.19}, {"member": "6.0 per nm², or 3 for each (1×1) cell of the unreconstructed face", "note": "Its own record lists a doubt.", "r²SCAN+rVV10": -0.13, "RPBE": -0.13, "rev-vdW-DF2": -0.2, "HSE06": -0.16}], "agreement": {"margin": 0.03, "all methods": {"on_each_member's_sign": {"agree": 4, "disagree": 0}, "on_each_pair's_order": {"agree": 4, "disagree": 0, "too_close_to_tell": 2}}, "RPBE against r²SCAN+rVV10": {"on_each_member's_sign": {"agree": 4, "disagree": 0}, "on_each_pair's_order": {"agree": 4, "disagree": 0, "too_close_to_tell": 2}, "mean_difference": 0.005, "mean_absolute_difference_as_percent_of_the_mean_size": 4.3, "mean_absolute_difference_in_changes_between_members_as_percent_of_their_mean_size": 10.5}, "rev-vdW-DF2 against r²SCAN+rVV10": {"on_each_member's_sign": {"agree": 4, "disagree": 0}, "on_each_pair's_order": {"agree": 4, "disagree": 0, "too_close_to_tell": 2}, "mean_difference": -0.04, "mean_absolute_difference_as_percent_of_the_mean_size": 34.8, "mean_absolute_difference_in_changes_between_members_as_percent_of_their_mean_size": 52.6}, "HSE06 against r²SCAN+rVV10": {"on_each_member's_sign": {"agree": 4, "disagree": 0}, "on_each_pair's_order": {"agree": 4, "disagree": 0, "too_close_to_tell": 2}, "mean_difference": -0.015, "mean_absolute_difference_as_percent_of_the_mean_size": 13.0, "mean_absolute_difference_in_changes_between_members_as_percent_of_their_mean_size": 26.3}}}]}